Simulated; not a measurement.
{"title": "Ordered monolayers of R–SO₃H (R = dodecyl) on bare Ta(110)", "method": "Plane-wave PAW DFT in VASP 6.6.1, at 0 K with no vibrations. rev-vdW-DF2 relaxed the structures, and r²SCAN+rVV10, optB88-vdW and BEEF-vdW are single points on those. The three vdW-DFs use VASP's recommended PAW datasets at 500 eV, and r²SCAN+rVV10 harder ones at 600 eV. The single points have real-space projectors, a dipole correction and on a metal a finer mesh of k-points than the relaxations. Smearing is Gaussian, of 0.15 eV on a metal and otherwise 0.03, and energies are extrapolated to none. At each density, rigid molecules with extended chains were packed from random starts, the learned potential PET-MAD-S with D3 relaxed and varied the best of those, and DFT relaxed the lowest few. The free molecule is the lowest of up to four conformers, with its chain extended.", "known_errors": "This kind of calculation missed our marks against measured monolayers, each of which was compared at its measured density, or else at the one with the lowest energy per molecule. For 33 layers the change of work function was off by 0.5 to 0.6 eV (69 to 87%, by the functional), mostly too negative, which is about as poor as guessing one value. Only 8 of those were measured from a clean face, and there rev-vdW-DF2 was off by 0.4 eV (56%). The tilts of 22 were off by 23° (109%), mostly too large. The thicknesses of 13 were off by 18%, and the densities of 18 by 19%, both mostly too small. The energies are unchecked. A second, harder search of 55 random layers found a packing over 0.1 eV lower for 3 of them, by up to 0.3 eV (16%). It moved their changes of work function, which depend strongly on the packing, by about 0.14 eV (12%) on average, and by up to 1.6 eV. Finer k-points moved 16 layers' energies by at most 0.02 eV (0.3% on average). The layer is a perfect crystal with at most three molecules in its cell, on a flat face. So small a cell can space the heads unevenly, which overstates a layer's crowding. A real layer has disordered chains, domains and pinholes, and may rebuild the face, as thiolates do on Cu, Ag and Au by binding adatoms. The search started from the stated form of the head, with acidic protons free to move, so another form may be lower. No barrier to forming the layer, or to its falling apart, was calculated. The energies leave out the entropy that a gas loses on binding, and any solvent, so they don't by themselves say which density forms. ", "face": {"name": "bare Ta(110)", "made": "The slab was cut from the bulk crystal, with 4 atomic layers. The lowest 2 are held at the bulk's places. It keeps the lattice constants of r²SCAN+rVV10, and was relaxed again in each layer's own cell."}, "molecule": {"formula": "C₁₂H₂₆O₃S", "smiles": "OS(=O)(=O)CCCCCCCCCCCC", "R": "dodecyl"}, "equation": "R–SO₃H → RSO₃* + ½ H₂", "notation": "* marks what is on the face, and a negative energy is downhill from the clean face and the gas. A tilt is from the face's normal, and the thickness runs from the clean face's highest atom to each molecule's highest, both other than H, and is averaged over the cell's molecules. The change of work function is that of the vacuum level over the face, against that under the slab.", "layers": [{"molecules_per_nm²": 5.21, "area_per_molecule_Å²": 19.2, "molecules_in_the_cell": 2, "k_points": "5×9", "energy_of_the_equation_per_molecule_eV": {"rev-vdW-DF2": -3.31, "r²SCAN+rVV10": -3.61, "optB88-vdW": -3.87, "BEEF-vdW": -2.71}, "energy_per_area_in_rev-vdW-DF2_eV_per_nm²": -17.3, "change_of_work_function_eV": {"rev-vdW-DF2": -3.11, "r²SCAN+rVV10": -3.35, "optB88-vdW": -3.08, "BEEF-vdW": -3.03}, "work_function_of_the_clean_slab_eV": {"rev-vdW-DF2": 5.02, "r²SCAN+rVV10": 5.0, "optB88-vdW": 4.99, "BEEF-vdW": 5.01}, "tilt_of_each_tail_degrees": [26, 25], "thickness_Å": 17.0, "gauche_bonds_within_the_cell's_tails": 0, "each_molecule's_bonds_to_the_face_Å": ["O–Ta 2.22, O–Ta 2.33, O–Ta 2.40, O–Ta 2.41", "O–Ta 2.16, O–Ta 2.22"], "packings_relaxed_with_the_potential": 80, "DFT's_other_packings_above_it_eV_per_molecule": [0.08, 0.18]}, {"molecules_per_nm²": 4.35, "area_per_molecule_Å²": 23.0, "molecules_in_the_cell": 1, "k_points": "8×10", "energy_of_the_equation_per_molecule_eV": {"rev-vdW-DF2": -3.38, "r²SCAN+rVV10": -3.61, "optB88-vdW": -3.9, "BEEF-vdW": -3.02}, "energy_per_area_in_rev-vdW-DF2_eV_per_nm²": -14.7, "change_of_work_function_eV": {"rev-vdW-DF2": -3.47, "r²SCAN+rVV10": -3.73, "optB88-vdW": -3.42, "BEEF-vdW": -3.23}, "work_function_of_the_clean_slab_eV": {"rev-vdW-DF2": 4.98, "r²SCAN+rVV10": 5.01, "optB88-vdW": 4.99, "BEEF-vdW": 5.01}, "tilt_of_each_tail_degrees": [36], "thickness_Å": 15.5, "gauche_bonds_within_the_cell's_tails": 0, "each_molecule's_bonds_to_the_face_Å": ["O–Ta 2.24, O–Ta 2.27, O–Ta 2.30"], "packings_relaxed_with_the_potential": 73, "DFT's_other_packings_above_it_eV_per_molecule": [0.0, 0.1]}, {"molecules_per_nm²": 3.72, "area_per_molecule_Å²": 26.8, "molecules_in_the_cell": 2, "k_points": "4×8", "energy_of_the_equation_per_molecule_eV": {"rev-vdW-DF2": -3.45, "r²SCAN+rVV10": -3.72, "optB88-vdW": -4.0, "BEEF-vdW": -3.02}, "energy_per_area_in_rev-vdW-DF2_eV_per_nm²": -12.9, "change_of_work_function_eV": {"rev-vdW-DF2": -2.74, "r²SCAN+rVV10": -2.95, "optB88-vdW": -2.72, "BEEF-vdW": -2.66}, "work_function_of_the_clean_slab_eV": {"rev-vdW-DF2": 5.06, "r²SCAN+rVV10": 5.01, "optB88-vdW": 4.99, "BEEF-vdW": 5.01}, "tilt_of_each_tail_degrees": [50, 50], "thickness_Å": 13.0, "gauche_bonds_within_the_cell's_tails": 0, "each_molecule's_bonds_to_the_face_Å": ["O–Ta 2.17, O–Ta 2.24, O–Ta 2.30", "O–Ta 2.15, O–Ta 2.19"], "packings_relaxed_with_the_potential": 78, "DFT's_other_packings_above_it_eV_per_molecule": [0.05, 0.12]}], "between_the_densities": {"molecules_per_nm²_with_the_lowest_energy_per_molecule": {"rev-vdW-DF2": 3.72, "r²SCAN+rVV10": 3.72, "optB88-vdW": 3.72, "BEEF-vdW": 4.35}, "one_density_is_within_0.05_eV_of_the_lowest_in_every_method": true, "energy_of_each_added_molecule_eV": {"from 3.72 to 4.35 per nm²": {"rev-vdW-DF2": -2.9, "r²SCAN+rVV10": -3.0, "optB88-vdW": -3.3, "BEEF-vdW": -3.1}, "from 4.35 to 5.21 per nm²": {"rev-vdW-DF2": -3.0, "r²SCAN+rVV10": -3.6, "optB88-vdW": -3.8, "BEEF-vdW": -1.2}}, "note": "An added molecule's energy is a small difference between two layers, which magnifies their errors several times."}, "structure_of_one_layer": {"molecules_per_nm²": 4.35, "cell_Å": [[4.754, 2.689, 0.0], [-3.803, 2.689, 0.0], [0.0, 0.0, 42.0]], "atoms_Å": ["Ta 0.95 1.34 1.00 held", "Ta 1.90 2.69 3.33 held", "Ta -1.91 1.34 5.63", "Ta -0.97 2.67 7.98", "Ta 0.00 4.03 1.00 held", "Ta 0.00 0.00 3.33 held", "Ta 0.95 1.35 5.64", "Ta 1.90 2.71 7.96", "Ta -1.90 1.34 1.00 held", "Ta -0.95 2.69 3.33 held", "Ta -0.00 4.03 5.66", "Ta -0.00 0.00 8.00", "O 4.50 2.39 10.24", "S 3.21 1.74 10.61", "O 3.06 0.32 10.19", "O 2.04 2.56 10.25", "C 3.24 1.64 12.39", "C 2.05 0.88 12.96", "C 2.21 0.63 14.46", "C 1.08 -0.20 15.07", "C 1.30 -0.53 16.54", "C 0.19 -1.38 17.16", "C 0.45 -1.75 18.62", "C -0.65 -2.61 19.24", "C -0.37 -3.00 20.69", "C -1.47 -3.84 21.33", "C -1.18 -4.24 22.78", "C -2.29 -5.10 23.39", "H 4.19 1.13 12.62", "H 3.30 2.68 12.76", "H 1.95 -0.08 12.42", "H 1.11 1.44 12.75", "H 2.28 1.60 15.00", "H 3.17 0.11 14.64", "H 0.11 0.33 14.94", "H 0.98 -1.15 14.49", "H 1.40 0.41 17.12", "H 2.27 -1.06 16.65", "H 0.06 -2.31 16.56", "H -0.78 -0.84 17.08", "H 0.59 -0.83 19.21", "H 1.41 -2.30 18.69", "H -1.62 -2.06 19.19", "H -0.80 -3.52 18.64", "H -0.22 -2.08 21.30", "H 0.59 -3.55 20.74", "H -2.43 -3.29 21.28", "H -1.62 -4.76 20.72", "H -0.22 -4.79 22.82", "H -1.03 -3.33 23.38", "H -2.45 -6.02 22.81", "H -2.05 -5.39 24.43", "H -3.24 -4.55 23.41"]}, "run_times": ["rev-vdW-DF2 relaxation of a molecule in VASP, with the learned potential PET-MAD-S choosing the steps, 3 runs (42 atoms): 428 to 532 s each on 32 vCPUs (AMD EPYC, Intel Xeon).", "single points of a molecule in VASP, in rev-vdW-DF2, optB88-vdW, BEEF-vdW (42 atoms): 502 s on 32 vCPUs (AMD EPYC).", "single points of a molecule in VASP, in r²SCAN+rVV10 (42 atoms): 347 s on 32 vCPUs (AMD EPYC).", "rev-vdW-DF2 relaxation of a molecule in VASP, with the learned potential PET-MAD-S choosing the steps (2 atoms): 160 s on 8 vCPUs (AMD EPYC).", "single points of a molecule in VASP, in rev-vdW-DF2, optB88-vdW, BEEF-vdW (2 atoms): 206 s on 8 vCPUs (AMD EPYC).", "single points of a molecule in VASP, in r²SCAN+rVV10 (2 atoms): 183 s on 8 vCPUs (AMD EPYC).", "search over packings with the learned potential PET-MAD-S and D3, 2 runs (102 to 110 atoms): 538 to 733 s each on 32 vCPUs (AMD EPYC).", "rev-vdW-DF2 relaxation in VASP, with the learned potential PET-MAD-S choosing the steps, 11 runs (53 to 110 atoms): 1,148 to 7,880 s each on 32 vCPUs (AMD EPYC).", "rev-vdW-DF2 relaxation in VASP, with the learned potential PET-MAD-S choosing the steps, 8 runs (12 to 28 atoms): 560 to 3,057 s each on 16 vCPUs (AMD EPYC, Intel Xeon).", "single points in VASP, in rev-vdW-DF2, optB88-vdW, BEEF-vdW, 5 runs (53 to 110 atoms): 1,395 to 5,152 s each on 32 vCPUs (AMD EPYC, Intel Xeon).", "single points in VASP, in rev-vdW-DF2, optB88-vdW, BEEF-vdW, 5 runs (12 to 28 atoms): 1,809 to 4,325 s each on 16 vCPUs (AMD EPYC, Intel Xeon).", "single points in VASP, in r²SCAN+rVV10, 6 runs (12 to 110 atoms): 1,778 to 7,478 s each on 32 vCPUs (AMD EPYC, Intel Xeon).", "single points in VASP, in rev-vdW-DF2, with spin, 3 runs (53 to 110 atoms): 1,133 to 1,448 s each on 32 vCPUs (AMD EPYC, Intel Xeon).", "search over packings with the learned potential PET-MAD-S and D3 (53 atoms): 195 s on 16 vCPUs (Intel Xeon)."]}